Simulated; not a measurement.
{"what": "One Ar atom of 50 eV hits fluorinated monoclinic HfO₂(-111), with 18.3 F per nm², after adding 6.1 HF per nm², along the normal, as an ion from a plasma would", "aimed_at": "a point 0.1 Å from the highest Hf atom", "series": "Other records change one of the energy, the projectile, the angle, the aim and the surface.", "method": "Born–Oppenheimer dynamics on r²SCAN forces from plane-wave PAW DFT in VASP, at a cutoff of 400 eV, with the PAW files F_GW_new, Hf_sv_GW, O_GW_new, H_GW and Ar_GW, the Γ point, Gaussian smearing of 0.08 eV and no dipole correction. Our script moved the atoms by velocity Verlet, with a varying time step. The slab was relaxed in r²SCAN, to forces of 0.04 eV/Å, and starts at rest, with no thermal or zero-point motion. The Ar arrives as a neutral atom with 50 eV far from the surface, and stands for an ion that has been neutralised on its way in. The atoms at the slab's back are on weak springs, with friction and a mass of at least 16 daltons, so that they take up the shock as a deep solid would. Atoms over 4.6 Å to the side of the first contact have a weaker friction, which takes up what would have spread sideways, unless the projectile has touched them or they're off their sites. Spin-polarised states are tried as atoms come loose. They're also tried every 70 steps while a bond is broken. From 154 fs on, up to 32 more trials come every four steps while a recoil of B, C, N, O, S, Se, Mo or W that has been torn from its bonds has no moment, or has come back with a high spin (when a lower one is tried), and up to 20 of them every ten steps while a bond is broken and there's no spin. A torn recoil counts as loose. If a trial's state is lower, and the atom or group that gains the moment is loose, that gets the difference back as motion, having been pulled back by too high a state. Otherwise the difference is lost. Whatever comes clear of the slab is taken out of the cell, and its energy is corrected for the rest of its way by calculating it and the slab apart. The run ends 60 fs after the last atom had 1 eV or was on its way out, or at a limit of time or steps. It goes on for up to 510 fs after the hardest collision while a halogen, or a projectile heavier than He, is driven in and most of the energy is potential, since it may then rebound. If a bond has changed, an atom other than H is over 2 Å from its place, or the slab has gained or lost an atom, it's then relaxed with its back held, which is a sudden quench.", "surface": "The slab was cut from the bulk crystal, with 3 trilayers, of which the lowest is held. Some of the top layer's O were each exchanged for two F, at places that were sought with the learned potential PET-MAD and ranked in r²SCAN+rVV10. That layer is an oxyfluoride, with about a quarter of the F below the surface. Its back has the same ending, which is held too. The modified layer is the lowest of 12,333 structures that a search on learned potentials tried, of which r²SCAN+rVV10 in our DFT code relaxed and ranked the best. It needn't be the form that a plasma leaves. The cell is Hf₃₆O₄₈F₅₆H₈, over 131 Å², and 13.8 Å thick. Here only 45 atoms count as its back, and the rest are free. Before the impact, as judged by distance, 56 of the cell's 56 F atoms are already bonded to the host.", "known_errors": "This is one trajectory, and no yield or mean. The first collision changes smoothly with the aim and the energy, but what leaves and what damage stays can change wholly with a shift of a few tenths of an Å, as a real surface's vibrations would bring. The surface is undamaged, where one under a plasma is soon disordered. The electrons stay in their ground state, so an ion's neutralisation energy and any heating of the electrons are left out. Along the part of its path that lies no more than 1 Å outside the slab, Lindhard and Scharff's formula puts the projectile's loss to them at 1.3 eV (3% of its energy), which is only a rough guide for so slow an atom, and ignores the slab's gap, which should lessen it. The usual cells' sizes and frictions were tested with the learned potential NEP89 and a ZBL repulsion, on 780 impacts of Ar at 25 to 75 eV on 13 surfaces, against cells of about 800 to 1,500 atoms, which for the amorphous ones were wider but no deeper. The projectile's fate was the same in 97%, and the energy that it kept differed by a mean 0.4% of the impact's. Where either cell lost an atom off its top, both lost as many in about 70%. The counts of broken bonds differed by 28% of their mean. This sort of impact hasn't been checked against measurements.", "doubts": ["Some of these results are doubtful; see the notes after them."], "depths": "Depths count down from the host's top, which is the highest atom of its own elements in the slab at rest, outside any loose molecule, and are negative above that. Bonds are judged by distance.", "first_atoms_near_the_line_of_flight_in_r²SCAN": [{"atom": "F", "depth_Å": -1.58, "off_the_line_by_Å": 1.11, "bonded_to": "1 Hf", "its_shortest_bond_Å": 1.89, "Bader_charge_e": -0.66}, {"atom": "F", "depth_Å": -1.25, "off_the_line_by_Å": 1.72, "bonded_to": "1 Hf and 1 H", "its_shortest_bond_Å": 1.02, "Bader_charge_e": -0.77}, {"atom": "Hf", "depth_Å": 0.0, "off_the_line_by_Å": 0.1, "bonded_to": "7 F", "its_shortest_bond_Å": 1.89, "Bader_charge_e": 2.83}, {"atom": "F", "depth_Å": 1.45, "off_the_line_by_Å": 1.32, "bonded_to": "1 Hf", "its_shortest_bond_Å": 1.57, "Bader_charge_e": -0.75}], "the_trajectory_in_r²SCAN": {"fs": 352, "steps": 400, "the_projectile's_greatest_depth_Å": -1.42, "its_closest_approaches_Å": {"F": 1.57, "H": 2.07, "Hf": 1.55}, "greatest_kinetic_energy_of_one_of_the_slab's_atoms_eV": {"O": {"in_the_trajectory": 0.79, "from_a_head-on_collision_of_two_free_atoms": 40.84}, "Hf": {"in_the_trajectory": 12.07, "from_a_head-on_collision_of_two_free_atoms": 29.89}, "F": {"in_the_trajectory": 14.14, "from_a_head-on_collision_of_two_free_atoms": 43.68}, "H": {"in_the_trajectory": 1.7, "from_a_head-on_collision_of_two_free_atoms": 4.8}}, "where_the_energy_is_at_the_end_eV": {"the_motion_of_all_that_left": 15.78, "the_motion_of_all_that_stayed": 10.49, "potential_energy": 14.48, "taken_up_by_friction": 10.26, "lost_by_the_total's_error": -1.01}, "some_steps": {"columns": ["fs", "the projectile's depth, Å", "its kinetic energy, eV", "its nearest atom, Å", "the slab's kinetic energy, eV", "the potential energy, eV"], "rows": [[0.8, -4.6, 50.02, "F 3.22", 0.0, -0.02], [5.0, -3.95, 49.87, "F 2.62", 0.0, 0.12], [9.2, -3.3, 48.4, "F 2.06", 0.03, 1.55], [13.6, -2.65, 41.06, "F 1.64", 1.1, 7.83], [18.5, -2.02, 29.0, "F 1.67", 9.37, 11.56], [25.2, -1.46, 4.42, "Hf 1.55", 20.13, 25.54], [27.4, -1.42, 2.32, "Hf 1.58", 23.58, 24.15], [37.3, -1.88, 10.81, "F 2.14", 27.94, 11.29], [46.0, -2.44, 11.02, "F 2.51", 27.3, 11.67], [54.6, -3.0, 11.14, "H 2.07", 28.22, 10.54], [62.9, -3.55, 11.19, "H 2.37", 27.04, 11.54], [103.2, null, null, null, 18.69, 18.69], [346.5, null, null, null, 10.53, 14.62]]}}, "the_hardest_collision": {"about": "The step with the greatest force on the projectile, before anything had left. Its potential energy counts from the slab at rest and the projectile far away, and is a single point in each method on r²SCAN's structures.", "fs": 25.2, "depth_Å": -1.46, "nearest_atom": "Hf", "distance_Å": 1.55, "r²SCAN_force_eV_per_Å": 77.3, "the_projectile's_kinetic_energy_eV": 4.42, "potential_energy_eV": {"r²SCAN": 25.54, "r²SCAN+rVV10": 25.39, "PBEsol": 24.58, "RPBE": 26.25}, "the_methods'_spread": "1.67 eV, which is 3% of the impact's energy"}, "afterwards": {"about": "The slab was relaxed in r²SCAN to forces of 0.06 eV/Å, which can leave a few tenths of an eV of strain. The lasting energy is that of this slab, and of each atom or group that was taken out, relaxed and at rest, over the untouched slab's and the free projectile's. The other methods' are single points on r²SCAN's structures.", "methods_on_its_sign": "they agree", "starting_places_with_no_like_atom_within_1_Å": "1 Hf, 6 F and 4 H", "the_furthest_moves_of_over_1_Å": ["F from 1.89 3.36 0.28 to 1.48 7.69 0.26", "F from 1.95 -0.56 0.05 to -0.10 -0.76 1.48", "F from 3.22 -1.07 -1.77 to 1.93 -0.51 0.04", "F from 4.56 4.12 -0.52 to 2.82 4.92 0.69", "F from -4.09 -4.97 1.07 to -2.54 -3.73 0.48", "H from 2.56 -0.81 -0.83 to 2.05 -0.82 0.92", "H from 5.47 -0.96 -2.09 to 6.02 -1.50 -3.59", "Hf from 2.86 4.94 -0.43 to 2.86 6.51 -0.33", "F from -2.81 -2.19 -2.52 to -3.60 -3.08 -1.96"]}, "starting_structure": {"about": "36 atoms at and beneath the first contact, relaxed in r²SCAN. All places are in Cartesian Å, with x and y from the aim, and z from the host's top. The line of flight crosses x = y = 0 at z = 0.00.", "cell": [[11.87, 0.0, 0.0], [-4.945, 11.033, 0.0], [0.0, 0.0, 27.8]], "r²SCAN_gap_on_these_k-points_eV": 4.97, "atoms": ["F -0.39 -1.04 1.58", "F 0.94 1.44 1.25", "F -3.84 2.65 0.87", "H 1.36 2.27 0.84", "F -1.52 1.41 0.66", "F -4.26 -0.21 0.46", "F 1.89 3.36 0.28", "F 1.95 -0.56 0.05", "Hf -0.09 -0.03 0.00", "Hf -3.37 1.27 -0.32", "H 2.56 -0.81 -0.83", "F -1.92 -0.24 -0.91", "F 0.10 -1.72 -1.31", "F -5.20 1.71 -1.33", "F 0.47 1.24 -1.45", "F 3.22 -1.07 -1.77", "F -2.49 2.50 -1.79", "H -0.78 -4.78 -2.18", "H 0.01 2.48 -2.30", "F 2.51 3.95 -2.44", "F -3.80 0.27 -2.47", "F 1.70 -3.43 -2.47", "F 3.50 1.50 -2.49", "F -2.81 -2.19 -2.52", "O -0.95 -4.14 -2.89", "O -0.25 3.24 -2.90", "F -0.88 -0.52 -3.26", "Hf 0.06 -2.38 -3.33", "F 1.46 -0.82 -3.52", "Hf 3.41 -0.26 -3.71", "Hf -2.21 3.41 -3.71", "Hf -2.74 -0.55 -4.07", "O -1.99 1.45 -4.37", "F 2.19 1.55 -4.42", "O -1.60 -2.45 -4.64", "H 0.55 0.75 -4.79"]}, "notes_on_the_results": {"doubts": ["The total energy rose by up to 1.02 eV (2% of the impact's energy).", "The run reached its limit of steps at 352 fs, so more might yet have happened."]}, "run_times": ["r²SCAN relaxation in VASP (148 atoms): 2,878 s on 32 vCPUs (AMD EPYC).", "single points of a free atom or molecule in VASP, in several spin states (r²SCAN), 3 runs (1 to 2 atoms): 32 to 91 s each on 16 vCPUs (AMD EPYC).", "a leg of a r²SCAN trajectory in VASP, 10 runs (149 atoms): 5,538 to 7,587 s each on 32 vCPUs (AMD EPYC).", "single points in VASP (r²SCAN, r²SCAN+rVV10, PBEsol, RPBE), 3 runs (144 to 149 atoms): 493 to 803 s each on 32 vCPUs (AMD EPYC, Intel Xeon).", "single points of a free atom or molecule in VASP, in several spin states (r²SCAN, r²SCAN+rVV10, PBEsol, RPBE), 3 runs (1 to 2 atoms): 54 to 89 s each on 16 vCPUs (AMD EPYC).", "r²SCAN relaxation in VASP, after an impact, 2 runs (144 atoms): 1,602 to 6,970 s each on 32 vCPUs (AMD EPYC).", "r²SCAN relaxation in VASP, after an impact, 2 runs (2 atoms): 91 to 123 s each on 4 vCPUs (AMD EPYC).", "r²SCAN single point in VASP, with Bader's charges by critic2 (148 atoms): 503 s on 32 vCPUs (AMD EPYC)."]}